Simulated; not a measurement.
{"series": "Diffusion of Ge as an interstitial, or on a site beside an interstitial Si atom, at charge 0, along grain boundaries of Si (diamond)", "what_changes": "the boundary", "about": "These values are gathered from the members' own records, and the series may have further members that aren't given here. A pair of members is compared in the methods that have both. The methods disagree on it if two put it in opposite orders, each by more than any stated margin, and it's otherwise too close to tell if one is within that margin. Signs are counted likewise. A percentage is null where the mean size is within the margin. Agreement between methods doesn't show that they're right.", "quantities": [{"quantity": "migration barrier in the easiest direction, in eV"}, {"quantity": "segregation energy of the lowest state, in eV (negative where it's bound)", "methods_and_checks": ["r²SCAN forms and saddles in the DFT code, from a learned potential's search, with the other methods as single points on those structures, scaled to their own lattices. They're at 0 K, with one defect in a small periodic cell. Each migration barrier counts from the lowest state in its own cell, so a boundary that binds the mover can have a higher one than the crystal and still carry more. A migration barrier leaves out the cost of forming the defect. A charged cell has no correction for its images. DD-PBE0 is a dielectric-dependent hybrid, whose share of exact exchange, 0.085, is one over r²SCAN's electronic permittivity of the host. Too few measurements could be compared to pass or fail our migration barriers in semiconductors. The mean error of r²SCAN was 1.39 eV for 5 activation energies of guests in polycrystalline Si, two of them of one guest (51% of their size, with 4 of ours too low). A dopant's measured one includes the cost of forming the defect that carries it, which a migration barrier doesn't. Counted instead from the dopant on its site, as we did only afterwards, As's two values are 30 and 33% too low."], "members": [{"member": "Σ19 (331)[1-10] symmetric tilt boundary", "note": "For Ge as an interstitial, or on a site beside an interstitial Si atom, at the boundary: in r²SCAN, its highest point along [1-10] has a filled level above the crystal's conduction edge, so the defect's own charge there may not be the cell's.", "r²SCAN": -1.56, "HSE06": -1.57, "DD-PBE0": -1.41, "PBEsol": -1.14}, {"member": "Σ5 (310)[001] symmetric tilt boundary", "r²SCAN": -1.42, "HSE06": -1.44, "DD-PBE0": -1.34, "PBEsol": -1.19}, {"member": "Σ5 (210)[001] symmetric tilt boundary", "r²SCAN": -1.48, "HSE06": -1.46, "DD-PBE0": -1.37, "PBEsol": -1.27}, {"member": "Σ13 (510)[001] symmetric tilt boundary", "r²SCAN": -1.87, "HSE06": -1.88, "DD-PBE0": -1.7, "PBEsol": -1.4}, {"member": "Σ7 (321)[-111] symmetric tilt boundary", "r²SCAN": -2.71, "HSE06": -2.69, "DD-PBE0": -2.47, "PBEsol": -2.08}, {"member": "Σ5 (001) twist boundary", "r²SCAN": -1.75, "HSE06": -1.74, "DD-PBE0": -1.6, "PBEsol": -1.37}], "agreement": {"margin": 0.05, "all methods": {"on_each_member's_sign": {"agree": 6, "disagree": 0}, "on_each_pair's_order": {"agree": 11, "disagree": 1, "too_close_to_tell": 3}}, "HSE06 against r²SCAN": {"on_each_member's_sign": {"agree": 6, "disagree": 0}, "on_each_pair's_order": {"agree": 14, "disagree": 0, "too_close_to_tell": 1}, "mean_difference": 0.00167, "mean_absolute_difference_as_percent_of_the_mean_size": 0.8, "mean_absolute_difference_in_changes_between_members_as_percent_of_their_mean_size": 4.0}, "DD-PBE0 against r²SCAN": {"on_each_member's_sign": {"agree": 6, "disagree": 0}, "on_each_pair's_order": {"agree": 13, "disagree": 0, "too_close_to_tell": 2}, "mean_difference": 0.15, "mean_absolute_difference_as_percent_of_the_mean_size": 8.3, "mean_absolute_difference_in_changes_between_members_as_percent_of_their_mean_size": 12.5}, "PBEsol against r²SCAN": {"on_each_member's_sign": {"agree": 6, "disagree": 0}, "on_each_pair's_order": {"agree": 12, "disagree": 1, "too_close_to_tell": 2}, "mean_difference": 0.39, "mean_absolute_difference_as_percent_of_the_mean_size": 21.7, "mean_absolute_difference_in_changes_between_members_as_percent_of_their_mean_size": 36.6}}}, {"quantity": "migration barrier in the easiest direction less the perfect crystal's, in eV"}, {"quantity": "activation energy of that mover's dilute flux in the easiest direction less the perfect crystal's, in eV (with the segregation energy counted)", "methods_and_checks": ["r²SCAN forms and saddles in the DFT code, from a learned potential's search, with the other methods as single points on those structures, scaled to their own lattices. They're at 0 K, with one defect in a small periodic cell. Each migration barrier counts from the lowest state in its own cell, so a boundary that binds the mover can have a higher one than the crystal and still carry more. A migration barrier leaves out the cost of forming the defect. A charged cell has no correction for its images. DD-PBE0 is a dielectric-dependent hybrid, whose share of exact exchange, 0.085, is one over r²SCAN's electronic permittivity of the host. Too few measurements could be compared to pass or fail our migration barriers in semiconductors. The mean error of r²SCAN was 1.39 eV for 5 activation energies of guests in polycrystalline Si, two of them of one guest (51% of their size, with 4 of ours too low). A dopant's measured one includes the cost of forming the defect that carries it, which a migration barrier doesn't. Counted instead from the dopant on its site, as we did only afterwards, As's two values are 30 and 33% too low."], "members": [{"member": "Σ19 (331)[1-10] symmetric tilt boundary", "note": "For Ge as an interstitial, or on a site beside an interstitial Si atom, at the boundary: in r²SCAN, its highest point along [1-10] has a filled level above the crystal's conduction edge, so the defect's own charge there may not be the cell's.", "r²SCAN": -1.65, "HSE06": -1.83, "DD-PBE0": -1.62, "PBEsol": -1.59}, {"member": "Σ5 (310)[001] symmetric tilt boundary", "r²SCAN": -1.24, "HSE06": -1.36, "DD-PBE0": -1.13, "PBEsol": -0.99}, {"member": "Σ5 (210)[001] symmetric tilt boundary", "r²SCAN": -1.16, "HSE06": -1.31, "DD-PBE0": -1.15, "PBEsol": -1.11}, {"member": "Σ13 (510)[001] symmetric tilt boundary", "r²SCAN": -1.44, "HSE06": -1.62, "DD-PBE0": -1.44, "PBEsol": -1.35}, {"member": "Σ7 (321)[-111] symmetric tilt boundary", "r²SCAN": -1.24, "HSE06": -1.33, "DD-PBE0": -1.2, "PBEsol": -1.09}, {"member": "Σ5 (001) twist boundary", "r²SCAN": -0.55, "HSE06": -0.76, "DD-PBE0": -0.63, "PBEsol": -0.55}], "agreement": {"margin": 0.05, "all methods": {"on_each_member's_sign": {"agree": 6, "disagree": 0}, "on_each_pair's_order": {"agree": 12, "disagree": 1, "too_close_to_tell": 2}}, "HSE06 against r²SCAN": {"on_each_member's_sign": {"agree": 6, "disagree": 0}, "on_each_pair's_order": {"agree": 12, "disagree": 0, "too_close_to_tell": 3}, "mean_difference": -0.155, "mean_absolute_difference_as_percent_of_the_mean_size": 12.8, "mean_absolute_difference_in_changes_between_members_as_percent_of_their_mean_size": 12.8}, "DD-PBE0 against r²SCAN": {"on_each_member's_sign": {"agree": 6, "disagree": 0}, "on_each_pair's_order": {"agree": 12, "disagree": 0, "too_close_to_tell": 3}, "mean_difference": 0.0183, "mean_absolute_difference_as_percent_of_the_mean_size": 3.7, "mean_absolute_difference_in_changes_between_members_as_percent_of_their_mean_size": 17.2}, "PBEsol against r²SCAN": {"on_each_member's_sign": {"agree": 6, "disagree": 0}, "on_each_pair's_order": {"agree": 12, "disagree": 1, "too_close_to_tell": 2}, "mean_difference": 0.1, "mean_absolute_difference_as_percent_of_the_mean_size": 8.2, "mean_absolute_difference_in_changes_between_members_as_percent_of_their_mean_size": 24.9}}}]}